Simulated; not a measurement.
{"reaction": "W(CH3)6 + GeH4 → WH(CH3)5 + GeH3CH3", "what": "Exchange of ligands in the gas: CH3 on W changes places with H on the Ge of GeH4.", "about": "One reaction of two uncharged molecules in the gas. The first is a precursor for atomic layer or chemical vapour deposition, a fragment of one or the product of its earlier exchanges, and the other a co-reactant, etchant, by-product or radical that it may meet. Such reactions run where doses overlap, and are only analogues of those on a surface. The reaction was listed by rule, so the same pair may react faster in another way, and its molecules may never have been made. Each is taken as a monomer, though some, such as BH3 and many of Al's, dimerise. Formulas show which atoms are joined, and no multiple bonds.", "method": {"program": "PySCF 2.15.1, in Gaussian basis sets with density fitting. Elements beyond Kr have scalar-relativistic core potentials, and lighter ones no relativity.", "search": "The learned potential OrbMol-v2 searched each molecule's shapes, conformers and spins. It sought the path from random guesses with the bonds half made, and by drawing the free molecules together, and followed each saddle down on both sides. Isomers of one complex are taken to interconvert freely.", "structures": "The lowest few forms of each molecule and the lowest path's saddles were relaxed in ωB97X-D3(BJ), in def2-TZVP with def2-SVP on C and H. So were that path's intermediates, and the reactants' complex and the deepest one where the potential binds them by over 34 kJ/mol, in one whole spin. That functional also gave the harmonic vibrations (by finite differences), the dipoles, the Mayer bond orders and the Hirshfeld charges, whose free atoms are spherical, spin-restricted Hartree–Fock ones.", "energies": "Single points on those structures in def2-TZVPD, with no counterpoise correction. ωB97M-V is the main method, and each molecule has the spin that is lowest in it. Open shells are unrestricted, and so is a singlet saddle, pair's complex or molecule with a partly filled d shell, where ωB97X-D3(BJ) finds that lower. Those states were tested for stability only in that functional, from which the others start. The d⁰ molecules of Cr, Ru and Os were tested too, unless a doubt says otherwise, but are taken as open shells only where all four functionals prefer that by 8 kJ/mol or more, since exact exchange favours it. Other singlet molecules are restricted and untested. r²SCAN has no exact exchange, and usually puts barriers too low. Spin–orbit coupling is left out, but for the levels of free O, OH and halogen atoms, which are from separate first-order PBE0 runs in our DFT code.", "CCSD(T)": "On restricted Hartree–Fock orbitals with a frozen core, in def2-TZVPP, plus MP2's change on going to def2-QZVPP. It isn't extrapolated to a complete basis. Transition metals' outer s and p shells, and the d shells of Ga to Br and In to I, are correlated in these valence bases with no counterpoise correction, which overbinds their saddles and complexes (by up to 26 kJ/mol, or 39%, in a few tests in MP2).", "thermal_terms": "Ideal gases at 1 bar, of rigid rotors with unscaled harmonic vibrations, each in one conformer. The entropy of modes under about 100 cm⁻¹ is damped by Grimme's formula. All the methods share these terms.", "rates": "Transition-state theory from the free reactants over each saddle, with Eckart's tunnelling. That is in series with their meeting, as hard spheres 5 Å across, and with the products' parting, by detailed balance with such a meeting (or for a single product, with its falling apart at kT/h). They're forward rates, in the limit of high pressure, with any complex in a steady state. An error of 10 kJ/mol changes one eightfold at 300 °C. The shared entropies' error can be tenfold too, and isn't in the spread."}, "known_errors": ["Against measurements on small molecules, ωB97M-V missed three of our five marks. Its reaction enthalpies are off by 7 kJ/mol on average (8%) in 27 cases with no transition metal, which passed, and by 20 (24%) in 14 with one, which missed. Its 16 rates of abstraction are off threefold on average, which passed. Its 12 other rates are off twentyfold, and their changes between like cases by 106%, which missed. The worst are its only two of transition metals: Ti(NMe2)4 with NH3 is ten million times too slow, for no known reason, and Fe(CO)4 with H2, which changes spin, 20,000 times too fast. Its 20 activation energies are off by 7 kJ/mol (42%), which missed. In that order CCSD(T), which lacks that Ti case, is off by 6%, 16%, elevenfold, eightfold and 21%. Four more cases have no calculated rate. Nearly all the rates are of silanes and germanes, and none is of Mo, W, Ru, Rh or Ir, nor of an exchange between centres, a silylation, an addition to an oxo or a transfer of O.", "In 47 random cases with a rate, most of them small, a separate search from other random starts gave one over ten times higher in 1 (2%), by 300,000 times, and over ten times lower in 2.", "DFT refines only the potential's lowest saddle for a stage, unless that fails. "], "molecules": {"W(CH3)6": {"spin": "singlet", "reacting_bonds": ["W–C 2.13 Å, order 1.09"], "charges_e": ["W +0.64"], "dipole_D": 1.19, "symmetry_number": 3}, "GeH4": {"spin": "singlet", "reacting_bonds": ["Ge–H 1.53 Å, order 0.96"], "charges_e": ["Ge +0.24"], "dipole_D": 0.0, "symmetry_number": 12}, "WH(CH3)5": {"spin": "singlet", "reacting_bonds": ["W–H 1.68 Å, order 0.91"], "charges_e": ["W +0.58"], "dipole_D": 1.57, "symmetry_number": 1}, "GeH3CH3": {"spin": "singlet", "reacting_bonds": ["Ge–C 1.95 Å, order 1.06"], "charges_e": ["Ge +0.28"], "dipole_D": 0.73, "symmetry_number": 3}}, "reaction_enthalpy_at_298_K_kJ_mol": {"ωB97M-V": -29.5, "PW6B95-D3(BJ)": -29.9, "PBE0-D3(BJ)": -35.6, "r²SCAN-D4": -30.9, "CCSD(T)": -29.6, "range": "6.1 kJ/mol, 20% of their mean size", "signs": "agree"}, "of_which_zero_point_kJ_mol": 2.0, "reaction_entropy_at_298_K_J_mol_K": 31.6, "ωB97M-V_reaction_free_energy_at_1_bar_kJ_mol": {"100 °C": -41.3, "200 °C": -44.4, "300 °C": -47.4, "400 °C": -50.3}, "paths": [{"whole_spin": "singlet", "tries": 192, "path": "The lowest found. A lower one may exist.", "stages": [{"saddle_between": "the reactants' complex and the products' complex, by descents in DFT", "imaginary_mode_cm-1": "215i", "enthalpy_over_the_free_reactants_at_298_K_kJ_mol": {"ωB97M-V": 81.6, "PW6B95-D3(BJ)": 75.3, "PBE0-D3(BJ)": 76.7, "r²SCAN-D4": 84.5, "range": "9.2 kJ/mol, 12% of their mean size", "signs": "agree"}, "of_which_zero_point_kJ_mol": 18.8, "entropy_at_298_K_J_mol_K": -181.8, "parting": ["W–C 2.52 Å, order 0.43", "Ge–H 1.89 Å, order 0.19"], "forming": ["W–H 1.71 Å, order 0.68", "Ge–C 2.13 Å, order 0.70"], "other_bonds_between_the_two": ["W–Ge 2.99 Å, order 0.28"], "charge_on_the_first_reactants_atoms_e": -0.01, "structure_Å": "W 0.00 0.00 0.00; C -1.96 -0.17 1.57; H -1.09 0.25 2.08; H -2.71 0.62 1.49; H -2.30 -0.93 2.30; C 0.53 -1.54 1.38; H 1.02 -1.03 2.23; H 1.32 -2.11 0.85; H -0.21 -2.25 1.76; C -1.54 0.68 -1.43; H -1.02 1.54 -1.89; H -2.46 1.09 -0.98; H -1.82 -0.01 -2.23; C 0.76 -0.64 -1.91; H 1.55 -1.38 -1.70; H 0.03 -1.09 -2.60; H 1.24 0.21 -2.42; C -0.41 2.03 0.61; H 0.08 2.15 1.59; H 0.11 2.70 -0.10; H -1.45 2.35 0.70; C 2.05 0.64 0.08; H 2.78 -0.15 -0.12; H 2.22 1.00 1.11; H 2.24 1.48 -0.60; Ge -2.54 -1.57 0.08; H -0.77 -1.42 -0.55; H -2.21 -2.92 0.76; H -2.67 -1.79 -1.44; H -4.01 -1.20 0.46"}]}], "rates": {"°C": [100, 200, 300, 400], "log10_rate_constant_cm3_per_molecule_and_s": {"ωB97M-V": [-27.3, -24.7, -23.0, -21.7], "PW6B95-D3(BJ)": [-26.4, -24.0, -22.4, -21.2], "PBE0-D3(BJ)": [-26.6, -24.1, -22.5, -21.3], "r²SCAN-D4": [-27.7, -25.0, -23.2, -21.9], "range": [1.3, 1.0, 0.8, 0.7]}, "ωB97M-V_log10_chance_per_collision": [-17.8, -15.2, -13.5, -12.3], "ωB97M-V_limited_at_300_°C_by": "a saddle", "ωB97M-V_tunnelling_factor_at_the_highest_saddle": [1.0, 1.0, 1.0, 1.0]}, "run_times": ["search over shapes, conformers and spins, with the learned potential OrbMol-v2 (25 atoms): 59 s on 16 vCPUs (Intel Xeon).", "ωB97X-D3(BJ) relaxations and vibrations, and single points in four functionals, in PySCF, 2 runs (22 to 25 atoms): 1,654 to 1,721 s each on 8 vCPUs (AMD EPYC).", "search over shapes, conformers and spins, with the learned potential OrbMol-v2, 3 runs (5 to 22 atoms): 10 to 99 s each on 4 vCPUs (AMD EPYC, Intel Xeon).", "ωB97X-D3(BJ) relaxations and vibrations, and single points in four functionals, in PySCF, 2 runs (5 to 8 atoms): 24 to 82 s each on 4 vCPUs (AMD EPYC, Intel Xeon).", "search for a reaction's path, with the learned potential OrbMol-v2, 2 runs (30 atoms): 1,214 to 2,608 s each on 16 vCPUs (AMD EPYC, Intel Xeon).", "ωB97X-D3(BJ) saddle search and vibrations, and single points in four functionals, in PySCF (30 atoms): 4,715 s on 8 vCPUs (AMD EPYC).", "CCSD(T) in a triple-zeta basis, and MP2 in that and a quadruple-zeta one, in PySCF, 2 runs (22 to 25 atoms): 2,992 to 7,161 s each on 32 vCPUs (Intel Xeon).", "CCSD(T) in a triple-zeta basis, and MP2 in that and a quadruple-zeta one, in PySCF, 2 runs (5 to 8 atoms): 44 to 70 s each on 4 vCPUs (AMD EPYC, Intel Xeon)."]}